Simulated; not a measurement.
{"formula": "La2Rh2AuSi3", "space_group": "Amm2", "property": "orbital make-up of the electronic states", "method": {"name": "r²SCAN, with Löwdin's projections of the states", "program": "our DFT code", "known_error": "In our tests on 61 crystals, our DFT code and VASP agreed within 0.05 eV on a centre and 1 point on a share nine times in ten, but another choice of orbitals often changes a share by 10 to 60% of itself, and typically moves a centre by 0.1 eV, or by 0.3 for an early metal's d and 0.7 for a metal's p."}, "notes": ["Our DFT code projects the states on free atoms' orbitals, made orthogonal by Löwdin's method, and our own script averages over energy, so counts and shares are approximate.", "A shell's centre is the mean energy of the middle 80% of its filled states, over all its element's atoms, and its marks are the means around their 10% and 90% points. Its count includes its share of the bonds, so a formally empty shell has one too.", "Energies are from the Fermi level, and states are counted down to −12 eV, or −17 for La 5d and Si 3p. A shell may have gaps between its marks, so its centre is a mean and needn't be a level. Weight in a distant band can pull a mark far out, and the centre too.", "Densities of states are of both spins, and are converged to about 5%, except beside narrow peaks and in dips. Those at the Fermi level are averaged over about 0.1 eV, so beside a steep edge they take in its tail.", "The rest of the states lies in shells that aren't named, such as most elements' outer s, or in no orbital, as between the atoms. Most metals' empty p shells aren't projected on, so their neighbours' counts and shares take in part of that weight.", "The d shell of La is wide enough to take in part of the neighbours' states, so its weight in the filled states and at the Fermi level can be too high.", "The f shell of La is empty in the free atom, so its count is mixed in from other states, and its weight in the filled states and at the Fermi level depends much on the projection.", "These states are calculated without spin–orbit coupling, which would split Au 5d."], "values": {"filled_shells": {"La 5d": {"electrons_per_atom": 2.2, "centre_eV": -2.76, "lower_mark_eV": -7.6, "upper_mark_eV": -0.3}, "La 4f": {"electrons_per_atom": 0.2, "centre_eV": -2.18, "lower_mark_eV": -5.8, "upper_mark_eV": -0.3}, "Rh 4d": {"electrons_per_atom": 8.3, "centre_eV": -3.3, "lower_mark_eV": -5.3, "upper_mark_eV": -1.7}, "Au 5d": {"electrons_per_atom": 9.5, "centre_eV": -5.54, "lower_mark_eV": -6.5, "upper_mark_eV": -4.2}, "Si 3p": {"electrons_per_atom": 2.9, "centre_eV": -3.34, "lower_mark_eV": -6.3, "upper_mark_eV": -0.8}}, "states_at_the_fermi_level_per_eV_per_atom": 0.52, "mean_states_per_eV_per_atom_in_ranges_from_the_fermi_level": {"−1.5 to 0 eV": 0.5, "−0.3 to 0 eV": 0.43, "0 to 0.3 eV": 0.61, "0 to 1.5 eV": 0.52}, "shares_at_the_fermi_level_percent": {"La 5d": 43, "Si 3p": 18, "Rh 4d": 18, "La 4f": 4, "Au 5d": 2, "the rest": 15}, "states_at_the_fermi_level_per_eV_per_atom_of_its_element": {"La 5d": 0.9, "La 4f": 0.079, "Rh 4d": 0.37, "Au 5d": 0.07, "Si 3p": 0.25}}, "structure": {"cell": {"a": 4.202, "b": 4.176, "c": 17.772}, "sites": [["La", "2a", 0, 0, 0], ["La", "2b", 0.5, 0, 0.2132], ["Rh", "2a", 0, 0, 0.3572], ["Rh", "2b", 0.5, 0, 0.8568], ["Au", "2a", 0, 0, 0.6431], ["Si", "2a", 0, 0, 0.7887], ["Si", "2b", 0.5, 0, 0.4272], ["Si", "2b", 0.5, 0, 0.5662]], "relaxed_in": "r²SCAN", "starting_structure": "a guess, made by putting other elements into another crystal's structure, and relaxing or resizing it with learned potentials"}, "ground_state": {"method": "r²SCAN", "program": "our DFT code", "energy_above_hull_meV_per_atom": 2, "magnetic_order": "none"}, "notes_on_the_results": {"notes": ["Within 1.5 eV of the Fermi level the density of states, per eV and atom and averaged over about 0.1 eV, is highest (0.84) at +0.40 eV. It stays above half of that from −0.13 to +0.68 eV. Within 1.5 eV of the Fermi level it is lowest (0.32) at the upper end of that range."]}, "run_times": {"this_property": ["Our DFT code, r²SCAN single point with density of states (8 atoms, 9×9×9 k-mesh, 16×16×16 k-mesh for the density of states): 71 s on 16 vCPUs (AMD EPYC)."]}}